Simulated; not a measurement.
{"property": "nucleation of a metal on a surface: a small cluster, flat against heaped", "metal": "Mo", "atoms": 2, "substrate": "bare MgO(100)", "series": ["Mo clusters on bare MgO(100), by the number of atoms", "Clusters of 2 atoms on bare MgO(100), by the metal", "Clusters of 2 Mo atoms, by the substrate"], "slab": "The slab was cut from the bulk crystal, with 3 planes, of which the lowest is held. Its back is bare and relaxed. Its cell has 96 atoms.", "method": "Plane-wave PAW DFT, with a dipole correction, a 2×2 k-mesh shifted off Γ and 0.03 eV of Gaussian smearing, from which the energies are extrapolated to none. r²SCAN+rVV10 (cutoff 570 eV) chose the structures. PBEsol (510 eV) and rev-vdW-DF2 (510 eV) relaxed those again wherever they give a value, with no wider search. All are on r²SCAN+rVV10's lattice. HSE06+D3(BJ) (510 eV) gives single points on r²SCAN+rVV10's structures. In the DFT code each final energy had a search for lower electronic states with collinear spins, which doesn't try every magnetic order. There is no spin–orbit, zero-point or thermal term, and no vibrations were calculated. The free atom is in each method's lowest state, which needn't be the real atom's.", "search": "The learned potentials PET-MAD-S v1.6.0 and PET-OMat-S v1.0.0 (with D3) and a third one relaxed 350 random, grown and altered starts, and any that split or came within 4.3 Å of its periodic image was dropped. r²SCAN+rVV10 at 450 eV on a 1×1 k-mesh shifted off Γ began to relax 8 of their low structures, and went on with 4, of which 1 had the full settings. A potential also chose some of the relaxations' steps, but every structure here ends on DFT's own forces (at most 0.06 eV/Å, or 0.08 in the other relaxed methods).", "definitions": "A cluster is heaped if an atom sits on top of others, or stands over 1.2 Å above one and clearly further from the slab, so an upright one counts. Any other is called flat, and can be tilted, puckered or even three-dimensional. Either may be a saddle. One under which a bond of the slab has parted counts apart, as reacted. Reactions, alloying and defects weren't searched for. But for their difference, the energies are of the lower of flat and heaped, and a positive binding is a gain.", "known_errors": "This method missed our own marks against measurements. In r²SCAN+rVV10, dimers' binding on metals had a median error of 47% (0.09 eV; always guessing the measured median gives 34%), too strong in 6 of 14, with the right sign in 10 of 11 changes over 0.1 eV. Lone atoms' binding, nearly all on metals, had a median error of 26% (0.53 eV; always guessing the measured median gives 15%), too strong in 21 of 26, with the right sign in 48 of 62 changes over 0.1 eV. Whether the flat cluster of six is the lower gave the observed wetting in 50 of 59 pairs, and wrongly said 'wets' in 9 and 'does not wet' in 0, while guessing that metals alone are wetted gets 50. No nitride, silica or passivated face was among these. A search of twice the effort from another seed, on 25 random pairs of this sort, ended over 0.1 eV lower for 8 of 129 structures and as much higher for 1 (by at most 1.2 eV, or 11% of that one's binding against free atoms). It found 6 forms that the first hadn't, and missed 3. With a denser mesh (and a metal one layer thicker) or a wider sheet, the binding per atom of 12 clusters of four against free atoms moved by at most 0.09 eV (2%). Heaped less flat moved by at most 0.11 eV (10% of its mean size), but for one case whose new search missed the lowest heap, by 2.0 eV.", "energies_eV": {"binding per atom, against lone adatoms": {"r²SCAN+rVV10": 1.44, "PBEsol": 2.41, "rev-vdW-DF2": 2.27, "HSE06+D3(BJ)": 1.36}, "binding of the last atom, against a lone adatom": {"r²SCAN+rVV10": 2.87, "PBEsol": 4.82, "rev-vdW-DF2": 4.54, "HSE06+D3(BJ)": 2.73}, "energy per atom over the bulk metal": {"r²SCAN+rVV10": 3.91, "PBEsol": 4.12, "rev-vdW-DF2": 3.89}, "binding per atom, against free atoms": {"r²SCAN+rVV10": 2.07, "PBEsol": 3.0, "rev-vdW-DF2": 2.87, "HSE06+D3(BJ)": 2.21}}, "agreement_on_the_sign": {"binding per atom, against lone adatoms": "all 4 methods agree"}, "forms_not_found": {"heaped": "The potentials' search gave no heaped structure, so DFT tried none."}, "structures_in_r²SCAN+rVV10": {"surface_cell_ang": [[11.87, 0.0], [0.0, 11.87]], "flat": {"shape": "a line", "raised_atoms": 0, "distances_between_neighbours_ang": [2.02], "each_atom's_nearest_in_the_slab_ang": ["O 2.39", "O 2.39"], "heights_over_the_clean_slab's_highest_atom_but_H_ang": [2.39, 2.39], "largest_move_of_a_slab_atom_but_H_ang": 0.08, "bader_charge_e": -0.07, "atoms'_Hirshfeld_moments_muB": [2.3, -2.3], "moment_of_the_cell_muB": 0.0, "highest_filled_and_lowest_empty_level_on_the_mesh_from_the_vacuum_eV": [-3.86, -2.68], "binding_within_the_cluster_lifted_off_and_frozen_eV": 2.59, "binding_of_that_frozen_cluster_to_the_slab_eV": 1.56, "distance_to_its_periodic_image_ang": 9.9, "atoms_from_its_middle_ang": ["Mo 1.01 0.00 0.00", "Mo -1.01 0.00 0.00"], "nearest_slab_atoms_ang": ["O -1.52 0.00 -2.34", "O 1.52 0.00 -2.34", "Mg 0.00 -1.55 -2.40", "Mg 0.00 1.55 -2.40"]}}, "states_in_HSE06+D3(BJ)": {"flat": {"moment_of_the_cell_muB": 0.0, "highest_filled_and_lowest_empty_level_on_the_mesh_from_the_vacuum_eV": [-3.99, -2.41]}, "clean slab": {"band_edges_from_the_vacuum_on_a_2x2_mesh_through_Gamma_eV": [-6.11, -1.22]}}, "lone_adatom": {"binding_against_the_free_atom_eV": {"r²SCAN+rVV10": 0.64, "PBEsol": 0.59, "rev-vdW-DF2": 0.6, "HSE06+D3(BJ)": 0.84}, "in_r²SCAN+rVV10": {"each_atom's_nearest_in_the_slab_ang": ["O 2.46"], "heights_over_the_clean_slab's_highest_atom_but_H_ang": [2.51], "largest_move_of_a_slab_atom_but_H_ang": 0.05, "bader_charge_e": -0.03, "atoms'_Hirshfeld_moments_muB": [5.5], "moment_of_the_cell_muB": 6.0, "highest_filled_and_lowest_empty_level_on_the_mesh_from_the_vacuum_eV": [-3.63, -2.05]}}, "free_atom's_unpaired_electrons": {"r²SCAN+rVV10": 6.0, "PBEsol": 6.0, "rev-vdW-DF2": 6.0, "HSE06+D3(BJ)": 6.0}, "bulk_metal_cohesive_energy_eV": {"r²SCAN+rVV10": 5.99, "PBEsol": 7.12, "rev-vdW-DF2": 6.76}, "clean_slab_in_r²SCAN+rVV10": {"band_edges_from_the_vacuum_on_a_2x2_mesh_through_Gamma_eV": [-5.46, -1.36]}, "run_times": ["relaxations with a learned potential, and not DFT, 5 runs (97 to 98 atoms): 1 to 15 s each on one shared H100.", "search for a cluster's structures on the learned potential PET-MAD-S v1.6.0, 2 runs (97 to 98 atoms): 306 to 362 s each on 8 vCPUs (AMD EPYC).", "search for a cluster's structures on the learned potential PET-OMat-S v1.0.0, 2 runs (97 to 98 atoms): 153 to 402 s each on 8 vCPUs (AMD EPYC).", "r²SCAN+rVV10 points of a first look at a cluster, in the DFT code, 4 runs (97 to 98 atoms): 187 to 353 s each on 8 vCPUs (AMD EPYC).", "r²SCAN+rVV10 points of a first look at a cluster (first steps chosen on PET-MAD-S v1.6.0, corrected to them), in the DFT code, 4 runs (97 to 98 atoms): 258 to 459 s each on 8 vCPUs (AMD EPYC).", "r²SCAN+rVV10 points of a first look at a cluster (first steps chosen on PET-OMat-S v1.0.0, corrected to them), in the DFT code, 5 runs (97 to 98 atoms): 240 to 372 s each on 8 vCPUs (AMD EPYC).", "r²SCAN+rVV10 points that relax a cluster (first steps chosen on PET-MAD-S v1.6.0, corrected to them), in the DFT code, 3 runs (97 to 98 atoms): 192 to 609 s each on 8 vCPUs (AMD EPYC).", "r²SCAN+rVV10 points that relax a cluster, in the DFT code, 3 runs (97 to 98 atoms): 72 to 908 s each on 8 vCPUs (AMD EPYC).", "r²SCAN+rVV10 points that relax a cluster, with the search for lower states (first steps chosen on PET-MAD-S v1.6.0, corrected to them), in the DFT code (98 atoms): 443 s on 16 vCPUs (AMD EPYC).", "PBEsol points that relax a cluster, with the search for lower states (first steps chosen on PET-MAD-S v1.6.0, corrected to them), in the DFT code (98 atoms): 409 s on 16 vCPUs (AMD EPYC).", "rev-vdW-DF2 points that relax a cluster, with the search for lower states (first steps chosen on PET-MAD-S v1.6.0, corrected to them), in the DFT code (98 atoms): 521 s on 16 vCPUs (Intel Xeon).", "HSE06+D3(BJ) single point of a cluster on its slab, with the search for lower states, in the DFT code (98 atoms): 50 s on one H100.", "r²SCAN+rVV10 single points of a cluster lifted off its slab, with the search for lower states, in the DFT code (2 atoms): 87 s on 8 vCPUs (AMD EPYC).", "r²SCAN+rVV10 relaxation of a clean slab (96 atoms): 110 s on 16 vCPUs (AMD EPYC).", "test of whether clusters break a slab's bonds, on the learned potential PET-MAD-S v1.6.0 (100 atoms): 187 s on 4 vCPUs (AMD EPYC).", "test of whether clusters break a slab's bonds, on the learned potential PET-OMat-S v1.0.0 (100 atoms): 58 s on 4 vCPUs (AMD EPYC).", "drawing of a cluster's random starts, 14 runs (97 to 102 atoms): 1 to 2 s each on 4 vCPUs (AMD EPYC).", "r²SCAN+rVV10 points that relax a cluster (first steps chosen on PET-OMat-S v1.0.0, corrected to them), in the DFT code (97 atoms): 91 s on 8 vCPUs (AMD EPYC).", "r²SCAN+rVV10 points that relax a cluster, with the search for lower states (first steps chosen on PET-OMat-S v1.0.0, corrected to them), in the DFT code (97 atoms): 319 s on 16 vCPUs (AMD EPYC).", "r²SCAN+rVV10 points that relax a cluster, with the search for lower states, in the DFT code (97 atoms): 302 s on 16 vCPUs (AMD EPYC).", "PBEsol relaxation of a clean slab, 2 runs (96 atoms): 14 to 66 s each on 16 vCPUs (AMD EPYC).", "PBEsol points that relax a cluster, with the search for lower states (first steps chosen on PET-OMat-S v1.0.0, corrected to them), in the DFT code (97 atoms): 154 s on 16 vCPUs (AMD EPYC).", "rev-vdW-DF2 relaxation of a clean slab, 2 runs (96 atoms): 28 to 109 s each on 16 vCPUs (AMD EPYC).", "rev-vdW-DF2 points that relax a cluster, with the search for lower states (first steps chosen on PET-OMat-S v1.0.0, corrected to them), in the DFT code (97 atoms): 172 s on 16 vCPUs (AMD EPYC).", "HSE06+D3(BJ) single point of a cluster on its slab, with the search for lower states, in the DFT code (97 atoms): 46 s on one H200.", "r²SCAN+rVV10 single point of a clean slab, with the search for lower states, in the DFT code (96 atoms): 92 s on 16 vCPUs (AMD EPYC).", "r²SCAN+rVV10 states of a free atom in the DFT code (1 atoms): 34 s on 8 vCPUs (AMD EPYC).", "r²SCAN+rVV10 relaxation of a bulk metal in the DFT code (1 atoms): 11 s on 8 vCPUs (AMD EPYC).", "r²SCAN+rVV10 single point of a clean slab, for its band edges, in the DFT code (96 atoms): 9 s on one H200.", "PBEsol single point of a clean slab, with the search for lower states, in the DFT code (96 atoms): 52 s on 16 vCPUs (AMD EPYC).", "PBEsol states of a free atom in the DFT code (1 atoms): 13 s on 8 vCPUs (AMD EPYC).", "PBEsol relaxation of a bulk metal in the DFT code (1 atoms): 8 s on 8 vCPUs (AMD EPYC).", "rev-vdW-DF2 single point of a clean slab, with the search for lower states, in the DFT code (96 atoms): 68 s on 16 vCPUs (AMD EPYC).", "rev-vdW-DF2 states of a free atom in the DFT code (1 atoms): 24 s on 8 vCPUs (AMD EPYC).", "rev-vdW-DF2 relaxation of a bulk metal in the DFT code (1 atoms): 8 s on 8 vCPUs (AMD EPYC).", "HSE06+D3(BJ) single point of a clean slab, with the search for lower states, in the DFT code (96 atoms): 44 s on one H200.", "HSE06+D3(BJ) states of a free atom in the DFT code (1 atoms): 25 s on 8 vCPUs (AMD EPYC).", "HSE06+D3(BJ) single point of a clean slab, for its band edges, in the DFT code (96 atoms): 10 s on one H100."]}